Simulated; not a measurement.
{"property": "local vibrational modes of a defect", "host": "α-quartz SiO₂", "formula": "SiO2", "defect": "C on a site of O", "symbol": "C_O", "charge": "0", "space_group_of_the_host": "P3_221", "series": ["Local modes of an atom on a site of O in α-quartz SiO₂", "Local modes of C_O in α-quartz SiO₂, by charge", "Local modes of C_O(0) across hosts"], "method": "Every value is calculated by DFT, and not measured, in the plane-wave PAW program VASP 6.6.1, and is in the meta-GGA r²SCAN unless it's under another method's name. The cell has 72 sites, on the lattice of r²SCAN in our DFT code, with one mean-value k-point, a cutoff of 500 eV and the PAW files C_GW_new, O_GW_new and Si. Each run began with a rough one in PBEsol. The form and spin that it starts from were the lowest at this charge in HSE06, in a search of many sites, shapes and spins in our DFT code, on an earlier build, in which this charge is stable for some Fermi levels. That leaves out states whose carrier spreads into the host's bands. Such a search misses a lower form in about 4% of cases. r²SCAN relaxed that start, and moved the light atom (C#1) by ±0.02 Å along three axes. The other force constants began as the perfect supercell's in r²SCAN, with guessed springs for new bonds. Those that a local mode needs were then calculated, by further moves along it, until at least 95% of it lay along calculated moves. That analysis is by our own code. To compare methods, the screened hybrid HSE06 and the GGAs PBEsol and RPBE were each set to relax the defect in that cell, and to move one light atom there along its stiffest axis. All keep that one lattice. Each method's own would change its values. There is no dispersion term, spin–orbit coupling, temperature or zero-point expansion of the lattice.", "lab_check": "For modes of heavier atoms, r²SCAN passed a check against 45 measured lines in semiconductors, with none in an oxide. It found no mode for one. Its harmonic values of the rest were 2.0% off on average and 9% at worst, and its changes between defects in one host were 8% off, with the right sign in 269 of the 270 that were over 3%. HSE06 was about 2% off, and PBEsol and RPBE 3 to 4% too low. Over both H and heavier atoms, 45 isotope shifts were 4.6% off. Most of the measured lines were read in abstracts, reviews and tables, and no mode in a gap of the host's bands was among them.", "known_error": "In 95 defects in oxides, nitrides and other crystals with wide gaps, a cell of about twice this size changed local modes by 0.5% on average and 2.6% at most, but for one that relaxed otherwise. A 2×2×2 k-mesh changed those of about 120 defects by 0.2% on average and 3% at most. Harder PAW files at 950 eV changed 115 defects' modes by 0.5% on average and 7% at most. Moving every atom changed three defects' by at most 0.2%. A mode near a band's edge can count as local in one cell and not in another, and one can be missed if it's weakly localised, above all in a gap, or if it lies mostly on a displaced neighbour. Under 1,000 cm⁻¹ HSE06's values, which come from its forces, are now and then rough. ", "definitions": "A local mode here lies outside the perfect crystal's phonon bands (over 1% above their top, or in a gap and 2.5% clear of them), and has at least 30% of its kinetic energy on the light atoms and their neighbours. The defect's other atoms may have modes of their own, which are given apart, and only where they were calculated and lie over 2% above the bands. The point group is that of the atoms within about 3 Å of the defect, to 0.05 Å. Modes that it makes degenerate are given as one, at their mean, since the cell's shape and its k-points can split them, and can lower the point group too. Wavenumbers are harmonic unless they're called anharmonic, and are for each element's commonest isotope. Whether a mode shows in infrared absorption or Raman scattering isn't calculated. A light atom's force constants and own wavenumbers are with every other atom held, along its three principal axes, and aren't lines of a spectrum. Its quartiles are those of the wavenumbers among which its kinetic energy along that axis is shared once all atoms move. Inside the host's bands these are rough, since they rest mostly on the perfect crystal's force constants, and are no sharp lines. A small v is a vacancy.", "structure_in_r²SCAN": {"shape": "One C lies on a 2-fold site of O, with 2 Si at 1.79 to 1.80 Å.", "point_group": "C1", "atoms_Å": {"C#1": "0.000 0.000 0.000", "Si#2": "-1.630 0.268 0.697", "Si#3": "1.114 0.558 -1.293"}, "largest_force_left_eV/Å": 0.008}, "electrons_in_r²SCAN": {"net_spin_μB": 2, "moments_in_the_atoms'_spheres_μB": {"C#1": 0.95}, "least_gap_within_one_spin_at_the_k_point_eV": 4.2, "energies_of_other_net_spins_above_it_unrelaxed_eV": {"0 μB, with every electron paired (opposed spins weren't tried, and may lie lower)": 1.51, "4 μB": 7.15}}, "top_of_the_host's_phonon_bands_in_r²SCAN": "1226 cm⁻¹, from the force constants of a perfect cell of 144 sites. Those lack the long-range field of the longest longitudinal optical waves, which may lie higher, or in a gap. Without that field a gap among the optical bands can also close, and a mode in it then isn't listed.", "local_modes": "In r²SCAN none was found about C#1, whose motion is shared among the host's own modes, or only weakly localised.", "light_atoms_in_r²SCAN": [{"atom": "C#1", "neighbours_Å": {"Si#2": 1.792, "Si#3": 1.796}, "angle_between_them_°": 143, "principal_axes": [{"axis": "-0.81 -0.08 0.58", "force_constant_eV/Å²": 44.1, "own_wavenumber_cm⁻¹": 1000, "quartiles_cm⁻¹": [1070, 1080, 1090]}, {"axis": "-0.46 0.70 -0.55", "force_constant_eV/Å²": 9.11, "own_wavenumber_cm⁻¹": 454, "quartiles_cm⁻¹": [310, 440, 500]}, {"axis": "0.36 0.71 0.60", "force_constant_eV/Å²": 4.49, "own_wavenumber_cm⁻¹": 319, "quartiles_cm⁻¹": [190, 310, 390]}]}], "own_wavenumber_of_C#1_along_its_stiffest_axis": {"by_method_cm⁻¹": {"r²SCAN": 1000, "HSE06": 1014, "PBEsol": 986, "RPBE": 990}, "methods'_range_as_%_of_their_mean": 2.8}, "bonds_by_method_Å": {"mean from C#1 to Si#2 and Si#3": {"r²SCAN": 1.794, "HSE06": 1.791, "PBEsol": 1.796, "RPBE": 1.796}}, "host_crystal": {"primitive_cell_Å": ["4.9192 0.0000 0.0000", "-2.4596 4.2602 0.0000", "0.0000 0.0000 5.4160"], "supercell_matrices": {"72 sites": [[-1, -2, -1], [1, 2, -1], [2, 0, -1]]}}, "run_times": ["r²SCAN relaxation, force constants and local modes, in VASP, in the small cell (72 atoms): 1,016 s on 16 vCPUs (AMD EPYC).", "HSE06 relaxation and displacements, in VASP, in the small cell (72 atoms): 2,142 s on 32 vCPUs (Intel Xeon).", "PBEsol relaxation and displacements, in VASP, in the small cell (72 atoms): 326 s on 16 vCPUs (AMD EPYC).", "RPBE relaxation and displacements, in VASP, in the small cell (72 atoms): 296 s on 16 vCPUs (AMD EPYC).", "r²SCAN single point at another spin, in VASP, in the small cell, 2 runs (72 atoms): 93 to 96 s each on 16 vCPUs (AMD EPYC, Intel Xeon)."]}